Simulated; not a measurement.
{"material": "Fm-3m GeTe(100) on F-43m LiZnP(110)", "family": "junctions of semiconductors and insulators", "design": {"substrate": "LiZnP", "film": "GeTe Fm-3m", "fit": 1}, "method": "One abrupt interface between two stoichiometric slabs in vacuum, at 0 K, with the film strained to the substrate. Indices are on the axes of each space group's standard setting. Each crystal was relaxed beforehand in r²SCAN+rVV10 in VASP. The learned potential PET-MAD ranked its faces and endings, and with D3 chose the arrangement, and but for magnetic metals and some other magnets set the film's thinning and inner displacements and each slab's far face, which DFT holds as they are. r²SCAN+rVV10 in our DFT code (PAW, 480 eV, dipole correction) relaxed up to 6 Å on each side of the interface, and the same atoms of each slab alone, for up to three pairs of endings. The values are those of the pair with the highest work of separation less the cost of its two cuts, which is the potential's less what the bare slabs gain in DFT. Band edges are those of the unstrained bulk crystals in HSE06, plus any spin–orbit shift from r²SCAN in VASP, lined up by the atoms' potentials in each slab's middle, and followed to the interface along any field there.", "check_against_measurements": {"summary": "The valence offsets were compared with published measurements on 103 pairs, whatever face was measured, and the conduction offsets on 40, many of them derived from measured gaps. They were 0.91 and 0.93 eV off (root mean square). Half of the valence offsets were within 0.38 eV, but 19 missed by over 1 eV, and the worst by 3.9 eV. Sorted afterwards, those with a face that is said to be made neutral by a partly filled plane, or with a warning of a field, did no better than predicting no change, and those with a gap of over 6 eV were about 1.2 eV off. The work and the dipole are unchecked. About a fifth of the library was added after this comparison: most of its magnets, ordered alloys and semimetals, every crystal of over 24 atoms, and those with Pr, Nd or a noble gas.", "properties": {"valence offset": {"bar": "missed, with a mean error in a change of 0.92 eV, against a bar of 0.35 and 1.76 for predicting no change", "least_change_taken_as_resolved": "0.95 eV"}, "conduction offset": {"bar": "missed, with a mean error in a change of 0.70 eV, against a bar of 0.35 and 1.42 for predicting no change", "least_change_taken_as_resolved": "0.95 eV"}}}, "known_limit": "Our DFT code often warns that a k-mesh, which is shifted off Γ, lacks the crystal's symmetry. For 107 bulk crystals with that warning, the HSE06 gaps were within 0.1 eV of VASP's. Its effect on the slabs is untested.", "warnings": ["Spin–orbit coupling may close or invert GeTe's gap, which these edges don't allow for, so they may be out by a few tenths of an eV.", "Nothing tests how far the two crystals would react in time, or whether this interface could be grown. Other faces, endings or oxygen contents can give very different values."], "caution": "Some of these results are doubtful; see the notes after them.", "substrate": {"formula": "LiZnP", "space_group": "F-43m", "lattice_lengths_A": [5.689, 5.689, 5.689], "face": "(110)", "cells_in_the_ending": 1, "outer_planes_before_relaxing": "LiZnP, LiZnP at 2.0 Å", "on_the_relaxed_bare_face": "each element's outermost atom lies at a depth of 0.0 Å for Li, 0.2 Å for P and 0.6 Å for Zn", "hse06_gap_eV": 1.85, "r2scan_rvv10_gap_without_spin_orbit_coupling_eV": 1.52, "spin_orbit_coupling_included": true, "bare_ionisation_energy_eV": 4.51, "bare_electron_affinity_eV": 2.66}, "film": {"formula": "GeTe", "space_group": "Fm-3m", "lattice_lengths_A": [5.945, 5.945, 5.945], "face": "(100)", "cells_in_the_ending": 1, "outer_planes_before_relaxing": "GeTe, GeTe at 3.0 Å", "on_the_relaxed_bare_face": "each element's outermost atom lies at a depth of 0.0 Å for Te and 0.2 Å for Ge", "note": "The lattice lengths are the unstrained crystal's, and the bare levels the strained film's.", "hse06_gap_eV": 0.28, "r2scan_rvv10_gap_without_spin_orbit_coupling_eV": 0.12, "spin_orbit_coupling_included": true, "bare_ionisation_energy_eV": 4.28, "bare_electron_affinity_eV": 4.0}, "fit": "4 cells of GeTe(100) on 3 of LiZnP(110), with [001] along [001], in 68.7 Å² and 163 atoms; the film is strained by +1.5% and −4.3% in the plane and +0.1% along its normal", "values": {"valence_offset_eV": 0.52, "conduction_offset_eV": -1.05, "work_of_separation_J_per_m2": 0.59, "shortest_distance_across_A": 2.51, "interface_dipole_eV": 0.29, "alignment": "straddling (type I), with the lower conduction edge in GeTe and the higher valence edge in GeTe"}, "standard_errors": {}, "definitions": {"valence_offset_eV": "The film's valence edge less the substrate's.", "conduction_offset_eV": "The film's conduction edge less the substrate's.", "work_of_separation_J_per_m2": "The energy to part the interface into two relaxed slabs, with the film still strained.", "shortest_distance_across_A": "The shortest distance between an atom of the substrate and one of the film.", "interface_dipole_eV": "How far joining raises the film's levels against the substrate's, from where a common vacuum level puts them."}, "search": ["the learned potential PET-MAD, with D3's dispersion, relaxed 32 placings, and has a work of separation of 0.61 J/m² for this one", "LiZnP ends, before relaxing and in one cell of its face, in LiZnP, LiZnP at 2.0 Å", "GeTe ends, before relaxing and in one cell of its face, in GeTe, GeTe at 3.0 Å"], "other_endings": [], "bonding": "shortest distance across 2.51 Å (Ge–P, the film's atom first); contacts within 1.17 times their covalent radii and 0.7 Å of both atoms' shortest: Ge–P 2.9 per nm² at 2.51–2.55 Å, Ge–Zn 1.5 per nm² at 2.57 Å, Ge–Li 2.9 per nm² at 2.74–2.87 Å, Te–Li 1.5 per nm² at 2.88 Å, Te–Zn 1.5 per nm² at 2.97 Å", "structure": {"cell_A": [[0.0, 5.689, 0.0], [-12.069, 0.0, 0.0], [0.0, 0.0, 57.6]], "symbols": "Li Zn P Li Zn P Li Zn P Li Zn P Li Zn P Li Zn P Li Zn P Li Zn P Li Zn P Li Zn P Li Zn P Li Zn P Li Zn P Li Zn P Li Zn P Li Zn P Li Zn P Li Zn P Li Zn P Li Zn P Li Zn P Li Zn P Li Zn P Li Zn P Li Zn P Li Zn P Li Zn P Li Zn P Li Zn P Li Zn P Li Zn P Li Zn P Li Zn P Ge Te Ge Te Ge Te Ge Te Ge Te Ge Te Ge Te Ge Te Ge Te Ge Te Ge Te Ge Te Ge Te Ge Te Ge Te Ge Te Ge Te Ge Te Ge Te Ge Te Ge Te Ge Te Ge Te Ge Te Ge Te Ge Te Ge Te Ge Te Ge Te Ge Te Ge Te Ge Te", "substrate_atoms": 99, "positions_from_the_learned_potential_A": [[-8.04, 5.63, 6.78], [-8.05, 2.5, 7.41], [-6.03, 1.41, 6.97], [-6.03, 2.89, 9.07], [-6.03, 0.05, 8.97], [-8.05, 4.3, 8.96], [-8.04, 5.68, 11.01], [-8.05, 2.83, 11.01], [-6.03, 1.42, 11.02], [-6.03, 2.84, 13.01], [-6.03, 0.0, 13.01], [-8.05, 4.27, 13.01], [-8.05, 0.0, 15.02], [-8.05, 2.84, 15.02], [-6.03, 1.42, 15.02], [-6.03, 2.84, 17.03], [-6.03, 0.0, 17.03], [-8.05, 4.27, 17.03], [-8.05, 0.0, 19.04], [-8.05, 2.84, 19.04], [-6.03, 1.42, 19.04], [-6.03, 2.84, 21.06], [-6.03, 0.0, 21.06], [-8.05, 4.27, 21.06], [-8.04, 0.02, 23.03], [-8.04, 2.83, 23.04], [-6.02, 1.42, 23.06], [-6.04, 2.88, 25.02], [-6.06, 5.67, 25.07], [-8.05, 4.3, 25.02], [-8.14, 5.55, 27.17], [-8.08, 2.75, 26.86], [-6.08, 1.44, 27.0], [-4.02, 5.63, 6.78], [-4.02, 2.5, 7.41], [-2.01, 1.41, 6.97], [-2.01, 2.89, 9.07], [-2.01, 0.05, 8.97], [-4.02, 4.3, 8.96], [-4.02, 5.68, 11.01], [-4.02, 2.83, 11.01], [-2.01, 1.42, 11.02], [-2.01, 2.84, 13.01], [-2.01, 0.0, 13.01], [-4.02, 4.27, 13.01], [-4.02, 0.0, 15.02], [-4.02, 2.84, 15.02], [-2.01, 1.42, 15.02], [-2.01, 2.84, 17.03], [-2.01, 0.0, 17.03], [-4.02, 4.27, 17.03], [-4.02, 0.0, 19.04], [-4.02, 2.84, 19.04], [-2.01, 1.42, 19.04], [-2.01, 2.84, 21.06], [-2.01, 0.0, 21.06], [-4.02, 4.27, 21.06], [-4.02, 5.68, 23.08], [-4.02, 2.85, 23.07], [-2.02, 1.41, 23.09], [-2.06, 2.89, 25.06], [-2.0, 5.67, 25.14], [-4.03, 4.28, 25.1], [-4.05, 5.63, 27.28], [-4.05, 2.84, 27.09], [-1.98, 1.43, 27.12], [-12.07, 5.63, 6.78], [-12.07, 2.5, 7.41], [-10.06, 1.41, 6.97], [-10.06, 2.89, 9.07], [-10.06, 0.05, 8.97], [-12.07, 4.3, 8.96], [-12.07, 5.68, 11.01], [-12.07, 2.83, 11.01], [-10.06, 1.42, 11.02], [-10.06, 2.84, 13.01], [-10.06, 0.0, 13.01], [0.0, 4.27, 13.01], [-12.07, 0.0, 15.02], [0.0, 2.84, 15.02], [-10.06, 1.42, 15.02], [-10.06, 2.84, 17.03], [-10.06, 0.0, 17.03], [-12.07, 4.27, 17.03], [0.0, 0.0, 19.04], [-12.07, 2.84, 19.04], [-10.06, 1.42, 19.04], [-10.06, 2.84, 21.06], [-10.06, 0.0, 21.06], [0.0, 4.27, 21.06], [-0.01, 5.68, 23.05], [-0.01, 2.84, 23.06], [-10.07, 1.42, 23.01], [-10.02, 2.88, 24.96], [-10.05, 0.04, 25.02], [-12.07, 4.3, 25.09], [-11.91, 5.51, 27.45], [-12.04, 2.52, 26.65], [-10.03, 1.42, 26.94], [-10.75, 1.04, 50.6], [-10.46, 3.91, 50.82], [-10.69, 3.9, 47.94], [-10.49, 1.07, 47.83], [-10.6, 1.06, 44.84], [-10.6, 3.9, 44.84], [-10.6, 3.9, 41.86], [-10.6, 1.06, 41.86], [-10.6, 1.06, 38.88], [-10.6, 3.9, 38.88], [-10.6, 3.9, 35.91], [-10.6, 1.06, 35.91], [-10.89, 1.03, 32.8], [-10.51, 3.9, 32.83], [-10.37, 3.82, 29.97], [-10.74, 1.04, 30.09], [-4.72, 1.04, 50.6], [-4.42, 3.91, 50.82], [-4.65, 3.9, 47.94], [-4.45, 1.07, 47.83], [-4.56, 1.06, 44.84], [-4.56, 3.9, 44.84], [-4.56, 3.9, 41.86], [-4.56, 1.06, 41.86], [-4.56, 1.06, 38.88], [-4.56, 3.9, 38.88], [-4.56, 3.9, 35.91], [-4.56, 1.06, 35.91], [-4.81, 1.04, 32.95], [-4.52, 3.91, 33.01], [-4.27, 3.74, 29.5], [-4.47, 0.98, 30.16], [-1.7, 3.89, 50.6], [-1.4, 1.07, 50.82], [-1.63, 1.05, 47.94], [-1.43, 3.91, 47.83], [-1.54, 3.9, 44.84], [-1.54, 1.06, 44.84], [-1.54, 1.06, 41.86], [-1.54, 3.9, 41.86], [-1.54, 3.9, 38.88], [-1.54, 1.06, 38.88], [-1.54, 1.06, 35.91], [-1.54, 3.9, 35.91], [-1.75, 3.93, 32.85], [-1.56, 1.06, 33.02], [-1.49, 1.15, 29.62], [-1.6, 3.95, 29.96], [-7.73, 3.89, 50.6], [-7.44, 1.07, 50.82], [-7.67, 1.05, 47.94], [-7.47, 3.91, 47.83], [-7.58, 3.9, 44.84], [-7.58, 1.06, 44.84], [-7.58, 1.06, 41.86], [-7.58, 3.9, 41.86], [-7.58, 3.9, 38.88], [-7.58, 1.06, 38.88], [-7.58, 1.06, 35.91], [-7.58, 3.9, 35.91], [-7.7, 3.89, 33.07], [-7.57, 1.06, 32.91], [-7.02, 1.13, 29.31], [-7.65, 3.89, 29.46]], "relaxed_positions_A": [[-8.04, 5.63, 6.78], [-8.05, 2.5, 7.41], [-6.03, 1.41, 6.97], [-6.03, 2.89, 9.07], [-6.03, 0.05, 8.97], [-8.05, 4.3, 8.96], [-8.04, 5.68, 11.01], [-8.05, 2.83, 11.01], [-6.03, 1.42, 11.02], [-6.03, 2.84, 13.01], [-6.03, 0.0, 13.01], [-8.05, 4.27, 13.01], [-8.05, 0.0, 15.02], [-8.05, 2.84, 15.02], [-6.03, 1.42, 15.02], [-6.03, 2.84, 17.03], [-6.03, 0.0, 17.03], [-8.05, 4.27, 17.03], [-8.05, 0.0, 19.04], [-8.05, 2.84, 19.04], [-6.03, 1.42, 19.04], [-6.03, 2.84, 21.06], [-6.03, 0.0, 21.06], [-8.05, 4.27, 21.06], [-8.04, 0.02, 23.04], [-8.04, 2.83, 23.04], [-6.02, 1.42, 23.07], [-6.03, 2.88, 25.05], [-6.05, 5.68, 25.1], [-8.05, 4.3, 25.02], [-8.14, 5.53, 27.19], [-8.07, 2.72, 26.83], [-6.07, 1.43, 27.04], [-4.02, 5.63, 6.78], [-4.02, 2.5, 7.41], [-2.01, 1.41, 6.97], [-2.01, 2.89, 9.07], [-2.01, 0.05, 8.97], [-4.02, 4.3, 8.96], [-4.02, 5.68, 11.01], [-4.02, 2.83, 11.01], [-2.01, 1.42, 11.02], [-2.01, 2.84, 13.01], [-2.01, 0.0, 13.01], [-4.02, 4.27, 13.01], [-4.02, 0.0, 15.02], [-4.02, 2.84, 15.02], [-2.01, 1.42, 15.02], [-2.01, 2.84, 17.03], [-2.01, 0.0, 17.03], [-4.02, 4.27, 17.03], [-4.02, 0.0, 19.04], [-4.02, 2.84, 19.04], [-2.01, 1.42, 19.04], [-2.01, 2.84, 21.06], [-2.01, 0.0, 21.06], [-4.02, 4.27, 21.06], [-4.02, 5.68, 23.09], [-4.02, 2.85, 23.08], [-2.01, 1.42, 23.1], [-2.05, 2.87, 25.09], [-2.0, 5.66, 25.16], [-4.02, 4.28, 25.11], [-4.05, 5.61, 27.29], [-4.04, 2.84, 27.1], [-1.96, 1.42, 27.15], [-12.07, 5.63, 6.78], [-12.07, 2.5, 7.41], [-10.06, 1.41, 6.97], [-10.06, 2.89, 9.07], [-10.06, 0.05, 8.97], [-12.07, 4.3, 8.96], [-12.07, 5.68, 11.01], [-12.07, 2.83, 11.01], [-10.06, 1.42, 11.02], [-10.06, 2.84, 13.01], [-10.06, 0.0, 13.01], [0.0, 4.27, 13.01], [-12.07, 0.0, 15.02], [0.0, 2.84, 15.02], [-10.06, 1.42, 15.02], [-10.06, 2.84, 17.03], [-10.06, 0.0, 17.03], [-12.07, 4.27, 17.03], [0.0, 0.0, 19.04], [-12.07, 2.84, 19.04], [-10.06, 1.42, 19.04], [-10.06, 2.84, 21.06], [-10.06, 0.0, 21.06], [0.0, 4.27, 21.06], [-0.01, 5.68, 23.07], [-0.01, 2.83, 23.06], [-10.06, 1.42, 23.01], [-10.02, 2.87, 24.97], [-10.05, 0.04, 25.03], [-12.06, 4.29, 25.1], [-11.91, 5.51, 27.41], [-12.01, 2.52, 26.67], [-10.02, 1.42, 26.97], [-10.74, 1.04, 50.69], [-10.44, 3.91, 50.92], [-10.67, 3.89, 48.03], [-10.47, 1.06, 47.92], [-10.58, 1.05, 44.93], [-10.58, 3.9, 44.93], [-10.58, 3.9, 41.95], [-10.58, 1.05, 41.95], [-10.58, 1.05, 38.98], [-10.58, 3.9, 38.98], [-10.58, 3.9, 36.0], [-10.58, 1.05, 36.0], [-10.93, 1.03, 32.86], [-10.54, 3.88, 32.94], [-10.34, 3.83, 30.07], [-10.78, 1.04, 30.14], [-4.7, 1.04, 50.69], [-4.41, 3.91, 50.92], [-4.64, 3.89, 48.03], [-4.44, 1.06, 47.92], [-4.55, 1.05, 44.93], [-4.55, 3.9, 44.93], [-4.55, 3.9, 41.95], [-4.55, 1.05, 41.95], [-4.55, 1.05, 38.98], [-4.55, 3.9, 38.98], [-4.55, 3.9, 36.0], [-4.55, 1.05, 36.0], [-4.82, 1.04, 33.0], [-4.55, 3.9, 33.09], [-4.27, 3.77, 29.48], [-4.51, 0.99, 30.24], [-1.69, 3.88, 50.69], [-1.39, 1.06, 50.92], [-1.62, 1.05, 48.03], [-1.42, 3.91, 47.92], [-1.53, 3.9, 44.93], [-1.53, 1.05, 44.93], [-1.53, 1.05, 41.95], [-1.53, 3.9, 41.95], [-1.53, 3.9, 38.98], [-1.53, 1.05, 38.98], [-1.53, 1.05, 36.0], [-1.53, 3.9, 36.0], [-1.76, 3.93, 32.85], [-1.6, 1.06, 33.11], [-1.53, 1.17, 29.65], [-1.63, 3.96, 29.98], [-7.72, 3.88, 50.69], [-7.43, 1.06, 50.92], [-7.66, 1.05, 48.03], [-7.46, 3.91, 47.92], [-7.57, 3.9, 44.93], [-7.57, 1.05, 44.93], [-7.57, 1.05, 41.95], [-7.57, 3.9, 41.95], [-7.57, 3.9, 38.98], [-7.57, 1.05, 38.98], [-7.57, 1.05, 36.0], [-7.57, 3.9, 36.0], [-7.71, 3.89, 33.15], [-7.59, 1.06, 33.0], [-7.05, 1.14, 29.33], [-7.62, 3.92, 29.51]], "largest_force_eV_per_A": 0.018}, "notes_on_the_results": {"warnings": ["The joined cell has next to no gap in r²SCAN, so the offsets depend on how the states there are filled."]}, "run_times": ["structure search with the learned potential PET-MAD and D3 (163 atoms): 246 s on 16 vCPUs (Intel Xeon).", "r²SCAN+rVV10 potentials and edges of a bulk crystal in our DFT code, 2 runs (2 to 3 atoms): 3 to 5 s each on 16 vCPUs (AMD EPYC).", "HSE06 band edges of a bulk crystal in our DFT code, 2 runs (2 to 3 atoms): 5 to 6 s each on 16 vCPUs (AMD EPYC).", "r²SCAN+rVV10 relaxation of a slab in our DFT code, 3 runs (64 to 163 atoms): 41 to 907 s each on 16 vCPUs (AMD EPYC, Intel Xeon).", "r²SCAN+rVV10 single point of a slab in our DFT code, 3 runs (64 to 163 atoms): 34 to 177 s each on 16 vCPUs (AMD EPYC, Intel Xeon)."]}